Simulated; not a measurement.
{"formula": "CuAl5Te8", "space_group": "C2", "property": "orbital make-up of the electronic states", "method": {"name": "r²SCAN+rVV10, with Löwdin's projections of the states", "program": "our DFT code", "known_error": "In our tests on 61 crystals, our DFT code and VASP agreed within 0.05 eV on a centre and 1 point on a share nine times in ten, but another choice of orbitals often changes a share by 10 to 60% of itself, and typically moves a centre by 0.1 eV, or by 0.3 for an early metal's d and 0.7 for a metal's p."}, "notes": ["Our DFT code projects the states on free atoms' orbitals, made orthogonal by Löwdin's method, and our own script averages over energy, so counts and shares are approximate.", "A shell's centre is the mean energy of the middle 80% of its filled states, over all its element's atoms, and its marks are the means around their 10% and 90% points. Its count includes its share of the bonds, so a formally empty shell has one too.", "Energies are from the valence-band top, and states are counted down to −12 eV, or −17 for Al 3p, Te 5s and Te 5p. A shell may have gaps between its marks, so its centre is a mean and needn't be a level. Weight in a distant band can pull a mark far out, and the centre too.", "The shares of the highest filled and the lowest empty state are means over any states that are degenerate with them. Those within 0.3 eV can differ, since a flatter band nearby can outweigh that state.", "These states are calculated without spin–orbit coupling, which would split Te 5p.", "The remaining notes are on the crystal's structure and ground state.", "r²SCAN+rVV10 puts Cu's and Ag's filled d levels too high, so such a compound's gap is typically 0.6 to 1.1 eV too narrow, and can close.", "With spin–orbit coupling a gap in r²SCAN+rVV10 is usually too narrow, so it needn't be nearer the real one than the gap without."], "caution": "Some of these results are doubtful; see the notes after them.", "values": {"filled_shells": {"Cu 3d": {"electrons_per_atom": 9.8, "centre_eV": -1.69, "lower_mark_eV": -2.9, "upper_mark_eV": -0.5}, "Al 3p": {"electrons_per_atom": 1.8, "centre_eV": null, "lower_mark_eV": null, "upper_mark_eV": -1.8}, "Te 5s": {"electrons_per_atom": 1.7, "centre_eV": -11.4, "lower_mark_eV": -12.2, "upper_mark_eV": -7.1}, "Te 5p": {"electrons_per_atom": 4.4, "centre_eV": -2.9, "lower_mark_eV": -5.5, "upper_mark_eV": -0.9}}, "shares_within_0.3_eV_of_the_valence_band_top_percent": {"Te 5p": 65, "Cu 3d": 26, "Al 3p": 3, "Te 5s": 1, "the rest": 4}, "shares_within_0.3_eV_of_the_conduction_band_bottom_percent": {"Te 5p": 26, "Al 3p": 18, "Te 5s": 9, "the rest": 47}, "shares_of_the_highest_filled_state_percent": {"Te 5p": 69, "Cu 3d": 24, "Te 5s": 1, "Al 3p": 1, "the rest": 4}, "shares_of_the_lowest_empty_state_percent": {"Te 5p": 31, "Te 5s": 6, "Al 3p": 6, "Cu 3d": 1, "the rest": 56}}, "structure": {"cell": {"a": 8.445, "b": 11.824, "c": 8.45, "beta": 89.91}, "sites": [["Cu", "2a", 0, 0, 0], ["Al", "2a", 0, 0.488, 0], ["Al", "2b", 0, 0.0107, 0.5], ["Al", "2b", 0, 0.499, 0.5], ["Al", "4c", 0.237, 0.2493, 0.7545], ["Te", "4c", 0.009, 0.6318, 0.7524], ["Te", "4c", 0.0194, 0.1299, 0.2441], ["Te", "4c", 0.243, 0.8686, 0.9879], ["Te", "4c", 0.2466, 0.8678, 0.5146]], "relaxed_in": "r²SCAN+rVV10", "starting_structure": "a guess, made by putting other elements into another crystal's structure, and relaxing or resizing it with learned potentials"}, "ground_state": {"method": "r²SCAN+rVV10", "program": "our DFT code", "energy_above_hull_meV_per_atom": 0, "magnetic_order": "none"}, "notes_on_the_results": {"notes": ["Part of Al 3p lies far down, among the s bands, which pull its lower mark down to −11.7 eV, and can pull its centre too, which comes out at −5.15 eV, so neither is given as a value.", "The rest of the states lies in shells that aren't named, such as most elements' outer s, or in no orbital, as between the atoms. At the conduction-band bottom it is so large that the named shells are a poor description. Most metals' empty p shells aren't projected on, so their neighbours' counts and shares take in part of that weight."]}, "run_times": {"this_property": ["Our DFT code, r²SCAN+rVV10 single point with density of states (14 atoms, 48 k-points, 448-point k-mesh for the density of states): 63 s on 16 vCPUs (AMD EPYC)."]}}